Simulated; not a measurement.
{"material": "R-3m SnSb₂Te₄(0001) on Fd-3m La₂Zr₂O₇(110)", "family": "junctions of semiconductors and insulators", "design": {"substrate": "La2Zr2O7", "film": "SnSb2Te4", "fit": 1}, "method": "One abrupt interface between two stoichiometric slabs in vacuum, at 0 K, with the film strained to the substrate. Indices are on the axes of each space group's standard setting. Each crystal was relaxed beforehand in r²SCAN+rVV10 in VASP. The learned potential PET-MAD ranked its faces and endings, and with D3 chose the arrangement, and but for magnetic metals and some other magnets set the film's thinning and inner displacements and each slab's far face, which DFT holds as they are. r²SCAN+rVV10 in our DFT code (PAW, 480 eV, dipole correction) relaxed up to 6 Å on each side of the interface, and the same atoms of each slab alone, for up to three pairs of endings. The values are those of the pair with the highest work of separation less the cost of its two cuts, which is the potential's less what the bare slabs gain in DFT. Band edges are those of the unstrained bulk crystals in HSE06, plus any spin–orbit shift from r²SCAN in VASP, lined up by the atoms' potentials in each slab's middle, and followed to the interface along any field there.", "check_against_measurements": {"summary": "The valence offsets were compared with published measurements on 103 pairs, whatever face was measured, and the conduction offsets on 40, many of them derived from measured gaps. They were 0.91 and 0.93 eV off (root mean square). Half of the valence offsets were within 0.38 eV, but 19 missed by over 1 eV, and the worst by 3.9 eV. Sorted afterwards, those with a face that is said to be made neutral by a partly filled plane, or with a warning of a field, did no better than predicting no change, and those with a gap of over 6 eV were about 1.2 eV off. The work and the dipole are unchecked. About a fifth of the library was added after this comparison: most of its magnets, ordered alloys and semimetals, every crystal of over 24 atoms, and those with Pr, Nd or a noble gas.", "properties": {"valence offset": {"bar": "missed, with a mean error in a change of 0.92 eV, against a bar of 0.35 and 1.76 for predicting no change", "least_change_taken_as_resolved": "0.95 eV"}, "conduction offset": {"bar": "missed, with a mean error in a change of 0.70 eV, against a bar of 0.35 and 1.42 for predicting no change", "least_change_taken_as_resolved": "0.95 eV"}}}, "known_limit": "Our DFT code often warns that a k-mesh, which is shifted off Γ, lacks the crystal's symmetry. For 107 bulk crystals with that warning, the HSE06 gaps were within 0.1 eV of VASP's. Its effect on the slabs is untested.", "warnings": ["Spin–orbit coupling may close or invert SnSb₂Te₄'s gap, which these edges don't allow for, so they may be out by a few tenths of an eV.", "Nothing tests how far the two crystals would react in time, or whether this interface could be grown. Other faces, endings or oxygen contents can give very different values."], "caution": "Some of these results are doubtful; see the notes after them.", "substrate": {"formula": "La2Zr2O7", "space_group": "Fd-3m", "lattice_lengths_A": [10.784, 10.784, 10.784], "face": "(110)", "cells_in_the_ending": 1, "outer_planes_before_relaxing": "O₂, LaZr at 0.3 Å, O₂ at 0.7 Å, La₂Zr₂O₆ at 2.2 Å (the cut goes through a plane of O₄, and leaves it partly filled, with O₂)", "on_the_relaxed_bare_face": "each element's outermost atom lies at a depth of 0.0 Å for O, 0.2 Å for La and 0.3 Å for Zr", "hse06_gap_eV": 5.55, "r2scan_rvv10_gap_without_spin_orbit_coupling_eV": 4.49, "spin_orbit_coupling_included": true, "bare_ionisation_energy_eV": 6.64, "bare_electron_affinity_eV": 1.1}, "film": {"formula": "SnSb2Te4", "space_group": "R-3m", "lattice_lengths_A": [4.333, 4.333, 42.31], "face": "(0001)", "cells_in_the_ending": 1, "outer_planes_before_relaxing": "Te, Sb at 1.7 Å", "on_the_relaxed_bare_face": "each element's outermost atom lies at a depth of 0.0 Å for Te, 1.6 Å for Sb and 5.5 Å for Sn", "note": "The lattice lengths are the unstrained crystal's, and the bare levels the strained film's.", "hse06_gap_eV": 0.22, "r2scan_rvv10_gap_without_spin_orbit_coupling_eV": 0.43, "spin_orbit_coupling_included": true, "bare_ionisation_energy_eV": 4.8, "bare_electron_affinity_eV": 4.58}, "fit": "10 cells of SnSb₂Te₄(0001) on 2 of La₂Zr₂O₇(110), with [10-10] along [1-10], in 164.5 Å² and 360 atoms; the film is strained by +1.6% and −0.4% in the plane and −0.7% along its normal", "values": {"valence_offset_eV": 1.87, "conduction_offset_eV": -3.45, "work_of_separation_J_per_m2": 0.26, "shortest_distance_across_A": 3.21, "interface_dipole_eV": 0.03, "alignment": "straddling (type I), with the lower conduction edge in SnSb₂Te₄ and the higher valence edge in SnSb₂Te₄"}, "standard_errors": {}, "definitions": {"valence_offset_eV": "The film's valence edge less the substrate's.", "conduction_offset_eV": "The film's conduction edge less the substrate's.", "work_of_separation_J_per_m2": "The energy to part the interface into two relaxed slabs, with the film still strained.", "shortest_distance_across_A": "The shortest distance between an atom of the substrate and one of the film.", "interface_dipole_eV": "How far joining raises the film's levels against the substrate's, from where a common vacuum level puts them."}, "search": ["the learned potential PET-MAD, with D3's dispersion, relaxed 32 placings, and has a work of separation of 0.32 J/m² for this one", "La₂Zr₂O₇ ends, before relaxing and in one cell of its face, in O₂, LaZr at 0.3 Å, O₂ at 0.7 Å, La₂Zr₂O₆ at 2.2 Å (the cut goes through a plane of O₄, and leaves it partly filled, with O₂)", "SnSb₂Te₄ ends, before relaxing and in one cell of its face, in Te, Sb at 1.7 Å"], "other_endings": [], "bonding": "shortest distance across 3.21 Å (Te–O, the film's atom first); contacts within 1.17 times their covalent radii and 0.7 Å of both atoms' shortest: Te–Zr 1.2 per nm² at 3.21–3.32 Å, Te–La 1.2 per nm² at 3.37–3.38 Å", "structure": {"cell_A": [[7.625, 0.0, 0.0], [0.0, 21.567, 0.0], [0.0, 0.0, 60.48]], "symbols": "O O La Zr O O La La Zr Zr O O O O O O O O O O La La Zr Zr O O O O La La Zr Zr O O O O O O O O O O La La Zr Zr O O O O La La Zr Zr O O O O O O O O O O La La Zr Zr O O O O La La Zr Zr O O O O O O O O O O La La Zr Zr O O O O La La Zr Zr O O O O O O O O La Zr O O O O La Zr O O La La Zr Zr O O O O O O O O O O La La Zr Zr O O O O La La Zr Zr O O O O O O O O O O La La Zr Zr O O O O La La Zr Zr O O O O O O O O O O La La Zr Zr O O O O La La Zr Zr O O O O O O O O O O La La Zr Zr O O O O La La Zr Zr O O O O O O O O La Zr O O Te Sb Te Sn Te Sb Te Te Sb Te Sn Te Sb Te Te Sb Te Sn Te Sb Te Te Sb Te Sn Te Sb Te Te Sb Te Sn Te Sb Te Te Sb Te Sn Te Sb Te Te Sb Te Sn Te Sb Te Te Sb Te Sn Te Sb Te Te Sb Te Sn Te Sb Te Te Sb Te Sn Te Sb Te Te Sb Te Sn Te Sb Te Te Sb Te Sn Te Sb Te Te Sb Te Sn Te Sb Te Te Sb Te Sn Te Sb Te Te Sb Te Sn Te Sb Te Te Sb Te Sn Te Sb Te Te Sb Te Sn Te Sb Te Te Sb Te Sn Te Sb Te Te Sb Te Sn Te Sb Te Te Sb Te Sn Te Sb Te", "substrate_atoms": 220, "positions_from_the_learned_potential_A": [[5.93, 8.13, 6.7], [1.7, 8.14, 6.69], [3.81, 9.62, 6.92], [7.62, 9.26, 7.02], [1.49, 0.01, 7.24], [6.13, 0.01, 7.24], [1.93, 6.74, 8.7], [5.7, 6.74, 8.69], [1.81, 1.2, 8.86], [5.82, 1.2, 8.86], [3.81, 8.34, 8.73], [0.0, 5.55, 8.84], [0.0, 2.13, 8.79], [3.81, 0.68, 8.56], [0.0, 8.57, 8.85], [3.81, 5.23, 8.77], [1.6, 21.53, 10.38], [2.25, 2.71, 10.24], [5.37, 2.71, 10.23], [6.03, 21.53, 10.38], [7.62, 4.05, 10.54], [3.81, 9.31, 10.77], [7.62, 9.36, 10.76], [3.81, 4.12, 10.54], [6.03, 8.11, 11.02], [5.38, 5.39, 11.05], [2.24, 5.39, 11.05], [1.6, 8.11, 11.02], [5.72, 1.35, 12.58], [1.91, 1.35, 12.58], [5.72, 6.74, 12.58], [1.91, 6.74, 12.58], [0.0, 2.7, 12.58], [3.81, 0.0, 12.58], [3.81, 7.63, 12.58], [0.0, 5.85, 12.58], [3.81, 3.16, 12.58], [0.0, 10.32, 12.58], [5.39, 5.39, 14.16], [6.05, 8.09, 14.16], [1.58, 8.09, 14.16], [2.23, 5.39, 14.16], [3.81, 9.44, 14.49], [0.0, 4.04, 14.49], [3.81, 4.04, 14.49], [0.0, 9.44, 14.49], [2.23, 2.7, 14.82], [1.58, 0.0, 14.82], [6.05, 0.0, 14.82], [5.39, 2.7, 14.82], [1.91, 6.74, 16.39], [5.72, 6.74, 16.39], [1.91, 1.35, 16.39], [5.72, 1.35, 16.39], [3.81, 8.09, 16.39], [0.0, 5.39, 16.39], [0.0, 2.23, 16.39], [3.81, 0.46, 16.39], [0.0, 8.55, 16.39], [3.81, 4.93, 16.39], [1.58, 0.0, 17.97], [2.23, 2.7, 17.97], [5.39, 2.7, 17.97], [6.05, 0.0, 17.97], [0.0, 4.04, 18.3], [3.81, 9.44, 18.3], [0.0, 9.44, 18.3], [3.81, 4.04, 18.3], [6.05, 8.09, 18.63], [5.39, 5.39, 18.63], [2.23, 5.39, 18.63], [1.58, 8.09, 18.63], [5.72, 1.35, 20.21], [1.91, 1.35, 20.21], [5.72, 6.74, 20.21], [1.91, 6.74, 20.21], [0.0, 2.7, 20.21], [3.81, 0.0, 20.21], [3.81, 7.63, 20.21], [0.0, 5.85, 20.21], [3.81, 3.16, 20.21], [0.0, 10.32, 20.21], [5.38, 5.39, 21.73], [6.04, 8.11, 21.76], [1.59, 8.12, 21.75], [2.25, 5.39, 21.73], [3.81, 9.29, 22.01], [0.0, 4.06, 22.28], [3.81, 4.13, 22.27], [0.0, 9.37, 22.07], [2.26, 2.72, 22.57], [1.61, 21.53, 22.4], [6.01, 21.54, 22.39], [5.38, 2.72, 22.57], [1.93, 6.77, 24.15], [5.7, 6.78, 24.11], [1.81, 1.19, 23.94], [5.81, 1.19, 23.94], [3.81, 8.39, 24.08], [0.01, 5.55, 23.96], [0.0, 2.13, 24.02], [3.81, 0.69, 24.25], [0.01, 8.59, 23.95], [3.81, 5.25, 24.02], [1.49, 21.52, 25.51], [6.18, 21.52, 25.5], [3.66, 9.75, 25.92], [7.59, 9.24, 25.86], [6.05, 7.99, 26.1], [1.73, 8.15, 26.07], [5.93, 18.92, 6.7], [1.7, 18.92, 6.69], [3.81, 20.41, 6.92], [7.62, 20.04, 7.02], [1.49, 10.79, 7.24], [6.13, 10.79, 7.24], [1.93, 17.53, 8.7], [5.7, 17.53, 8.69], [1.81, 11.99, 8.86], [5.82, 11.98, 8.86], [3.81, 19.12, 8.73], [0.0, 16.33, 8.84], [0.0, 12.92, 8.79], [3.81, 11.46, 8.56], [0.0, 19.35, 8.85], [3.81, 16.01, 8.77], [1.6, 10.75, 10.38], [2.25, 13.49, 10.24], [5.37, 13.5, 10.23], [6.03, 10.75, 10.38], [7.62, 14.84, 10.54], [3.81, 20.1, 10.77], [7.62, 20.14, 10.76], [3.81, 14.9, 10.54], [6.03, 18.89, 11.02], [5.38, 16.17, 11.05], [2.24, 16.17, 11.05], [1.6, 18.89, 11.02], [5.72, 12.13, 12.58], [1.91, 12.13, 12.58], [5.72, 17.52, 12.58], [1.91, 17.52, 12.58], [0.0, 13.48, 12.58], [3.81, 10.78, 12.58], [3.81, 18.41, 12.58], [0.0, 16.64, 12.58], [3.81, 13.94, 12.58], [0.0, 21.11, 12.58], [5.39, 16.18, 14.16], [6.05, 18.87, 14.16], [1.58, 18.87, 14.16], [2.23, 16.18, 14.16], [3.81, 20.22, 14.49], [0.0, 14.83, 14.49], [3.81, 14.83, 14.49], [0.0, 20.22, 14.49], [2.23, 13.48, 14.82], [1.58, 10.78, 14.82], [6.05, 10.78, 14.82], [5.39, 13.48, 14.82], [1.91, 17.52, 16.39], [5.72, 17.52, 16.39], [1.91, 12.13, 16.39], [5.72, 12.13, 16.39], [3.81, 18.87, 16.39], [0.0, 16.18, 16.39], [0.0, 13.02, 16.39], [3.81, 11.25, 16.39], [0.0, 19.33, 16.39], [3.81, 15.71, 16.39], [1.58, 10.78, 17.97], [2.23, 13.48, 17.97], [5.39, 13.48, 17.97], [6.05, 10.78, 17.97], [0.0, 14.83, 18.3], [3.81, 20.22, 18.3], [0.0, 20.22, 18.3], [3.81, 14.83, 18.3], [6.05, 18.87, 18.63], [5.39, 16.18, 18.63], [2.23, 16.18, 18.63], [1.58, 18.87, 18.63], [5.72, 12.13, 20.21], [1.91, 12.13, 20.21], [5.72, 17.52, 20.21], [1.91, 17.52, 20.21], [0.0, 13.48, 20.21], [3.81, 10.78, 20.21], [3.81, 18.41, 20.21], [0.0, 16.64, 20.21], [3.81, 13.94, 20.21], [0.0, 21.11, 20.21], [5.37, 16.17, 21.73], [6.04, 18.9, 21.74], [1.59, 18.9, 21.75], [2.26, 16.18, 21.73], [3.82, 20.1, 22.02], [7.61, 14.84, 22.25], [3.81, 14.88, 22.24], [7.62, 20.14, 22.06], [2.21, 13.51, 22.49], [1.63, 10.76, 22.4], [5.99, 10.75, 22.41], [5.39, 13.49, 22.5], [1.93, 17.51, 24.04], [5.69, 17.49, 24.12], [1.8, 12.03, 23.91], [5.8, 12.0, 23.94], [3.83, 19.06, 24.0], [7.62, 16.29, 23.97], [7.61, 12.95, 24.03], [3.8, 11.71, 24.34], [7.62, 19.33, 23.94], [3.81, 15.95, 24.01], [1.51, 10.77, 25.46], [6.1, 10.71, 25.47], [3.75, 20.33, 25.88], [7.61, 20.0, 25.81], [5.91, 18.84, 26.04], [1.76, 18.86, 25.97], [5.54, 10.58, 53.79], [4.26, 8.42, 52.14], [6.77, 8.42, 50.17], [5.48, 10.58, 48.3], [4.2, 8.42, 46.44], [6.73, 8.42, 44.47], [5.46, 10.57, 42.83], [4.23, 8.42, 39.77], [6.76, 8.42, 38.13], [5.48, 10.58, 36.16], [4.21, 8.42, 34.3], [6.68, 8.42, 32.46], [5.39, 10.57, 30.51], [0.27, 10.47, 28.85], [5.54, 14.89, 53.79], [4.26, 12.74, 52.14], [6.77, 12.73, 50.17], [5.48, 14.89, 48.3], [4.2, 12.73, 46.44], [6.73, 12.74, 44.47], [5.46, 14.89, 42.83], [4.23, 12.73, 39.77], [6.76, 12.73, 38.13], [5.48, 14.89, 36.16], [4.21, 12.73, 34.3], [6.72, 12.77, 32.37], [5.57, 14.91, 30.4], [0.41, 14.91, 28.71], [1.73, 12.73, 53.79], [0.44, 10.58, 52.14], [2.96, 10.58, 50.17], [1.66, 12.73, 48.3], [0.39, 10.58, 46.44], [2.92, 10.58, 44.47], [1.64, 12.73, 42.83], [0.42, 10.57, 39.77], [2.95, 10.57, 38.13], [1.67, 12.73, 36.16], [0.39, 10.58, 34.3], [2.88, 10.59, 32.42], [1.7, 12.78, 30.39], [4.15, 12.65, 28.71], [5.54, 19.2, 53.79], [4.26, 17.05, 52.14], [6.77, 17.05, 50.17], [5.48, 19.2, 48.3], [4.2, 17.05, 46.44], [6.73, 17.05, 44.47], [5.46, 19.2, 42.83], [4.23, 17.04, 39.77], [6.76, 17.04, 38.13], [5.48, 19.2, 36.16], [4.21, 17.05, 34.3], [6.71, 17.01, 32.36], [5.42, 19.19, 30.51], [0.27, 19.31, 28.91], [1.73, 17.05, 53.79], [0.44, 14.89, 52.14], [2.96, 14.89, 50.17], [1.66, 17.05, 48.3], [0.39, 14.89, 46.44], [2.92, 14.89, 44.47], [1.64, 17.04, 42.83], [0.42, 14.89, 39.77], [2.95, 14.89, 38.13], [1.67, 17.05, 36.16], [0.39, 14.89, 34.3], [2.9, 14.88, 32.29], [1.77, 17.0, 30.4], [4.19, 17.11, 28.71], [5.54, 1.95, 53.79], [4.26, 21.36, 52.14], [6.77, 21.36, 50.17], [5.48, 1.95, 48.3], [4.2, 21.36, 46.44], [6.73, 21.36, 44.47], [5.46, 1.95, 42.83], [4.23, 21.36, 39.77], [6.76, 21.36, 38.13], [5.48, 1.95, 36.16], [4.21, 21.36, 34.3], [6.69, 21.37, 32.46], [5.5, 2.05, 30.51], [0.33, 1.98, 28.79], [1.73, 21.36, 53.79], [0.44, 19.21, 52.14], [2.96, 19.2, 50.17], [1.66, 21.36, 48.3], [0.39, 19.2, 46.44], [2.92, 19.21, 44.47], [1.64, 21.36, 42.83], [0.42, 19.2, 39.77], [2.95, 19.2, 38.13], [1.67, 21.36, 36.16], [0.39, 19.2, 34.3], [2.87, 19.2, 32.44], [1.54, 21.43, 30.55], [4.11, 21.45, 28.99], [5.54, 6.26, 53.79], [4.26, 4.11, 52.14], [6.77, 4.11, 50.17], [5.48, 6.26, 48.3], [4.2, 4.11, 46.44], [6.73, 4.11, 44.47], [5.46, 6.26, 42.83], [4.23, 4.1, 39.77], [6.76, 4.1, 38.13], [5.48, 6.26, 36.16], [4.21, 4.11, 34.3], [6.75, 4.12, 32.43], [5.54, 6.18, 30.48], [0.37, 6.23, 28.75], [1.73, 4.11, 53.79], [0.44, 1.95, 52.14], [2.96, 1.95, 50.17], [1.66, 4.11, 48.3], [0.39, 1.95, 46.44], [2.92, 1.95, 44.47], [1.64, 4.1, 42.83], [0.42, 1.95, 39.77], [2.95, 1.95, 38.13], [1.67, 4.11, 36.16], [0.39, 1.95, 34.3], [2.92, 1.98, 32.46], [1.66, 4.12, 30.42], [4.18, 4.11, 28.78], [1.73, 8.42, 53.79], [0.44, 6.27, 52.14], [2.96, 6.26, 50.17], [1.66, 8.42, 48.3], [0.39, 6.26, 46.44], [2.92, 6.27, 44.47], [1.64, 8.42, 42.83], [0.42, 6.26, 39.77], [2.95, 6.26, 38.13], [1.67, 8.42, 36.16], [0.39, 6.26, 34.3], [2.93, 6.25, 32.45], [1.58, 8.36, 30.49], [4.1, 8.35, 28.96]], "relaxed_positions_A": [[5.93, 8.13, 6.7], [1.7, 8.14, 6.69], [3.81, 9.62, 6.92], [7.62, 9.26, 7.02], [1.49, 0.01, 7.24], [6.13, 0.01, 7.24], [1.93, 6.74, 8.7], [5.7, 6.74, 8.69], [1.81, 1.2, 8.86], [5.82, 1.2, 8.86], [3.81, 8.34, 8.73], [0.0, 5.55, 8.84], [0.0, 2.13, 8.79], [3.81, 0.68, 8.56], [0.0, 8.57, 8.85], [3.81, 5.23, 8.77], [1.6, 21.53, 10.38], [2.25, 2.71, 10.24], [5.37, 2.71, 10.23], [6.03, 21.53, 10.38], [7.62, 4.05, 10.54], [3.81, 9.31, 10.77], [7.62, 9.36, 10.76], [3.81, 4.12, 10.54], [6.03, 8.11, 11.02], [5.38, 5.39, 11.05], [2.24, 5.39, 11.05], [1.6, 8.11, 11.02], [5.72, 1.35, 12.58], [1.91, 1.35, 12.58], [5.72, 6.74, 12.58], [1.91, 6.74, 12.58], [0.0, 2.7, 12.58], [3.81, 0.0, 12.58], [3.81, 7.63, 12.58], [0.0, 5.85, 12.58], [3.81, 3.16, 12.58], [0.0, 10.32, 12.58], [5.39, 5.39, 14.16], [6.05, 8.09, 14.16], [1.58, 8.09, 14.16], [2.23, 5.39, 14.16], [3.81, 9.44, 14.49], [0.0, 4.04, 14.49], [3.81, 4.04, 14.49], [0.0, 9.44, 14.49], [2.23, 2.7, 14.82], [1.58, 0.0, 14.82], [6.05, 0.0, 14.82], [5.39, 2.7, 14.82], [1.91, 6.74, 16.39], [5.72, 6.74, 16.39], [1.91, 1.35, 16.39], [5.72, 1.35, 16.39], [3.81, 8.09, 16.39], [0.0, 5.39, 16.39], [0.0, 2.23, 16.39], [3.81, 0.46, 16.39], [0.0, 8.55, 16.39], [3.81, 4.93, 16.39], [1.58, 0.0, 17.97], [2.23, 2.7, 17.97], [5.39, 2.7, 17.97], [6.05, 0.0, 17.97], [0.0, 4.04, 18.3], [3.81, 9.44, 18.3], [0.0, 9.44, 18.3], [3.81, 4.04, 18.3], [6.05, 8.09, 18.63], [5.39, 5.39, 18.63], [2.23, 5.39, 18.63], [1.58, 8.09, 18.63], [5.72, 1.35, 20.21], [1.91, 1.35, 20.21], [5.72, 6.74, 20.21], [1.91, 6.74, 20.21], [0.0, 2.7, 20.21], [3.81, 0.0, 20.21], [3.81, 7.63, 20.21], [0.0, 5.85, 20.21], [3.81, 3.16, 20.21], [0.0, 10.32, 20.21], [5.39, 5.39, 21.76], [6.04, 8.11, 21.77], [1.59, 8.11, 21.77], [2.24, 5.4, 21.76], [3.82, 9.3, 22.01], [-0.0, 4.06, 22.26], [3.82, 4.12, 22.25], [0.0, 9.37, 22.05], [2.25, 2.72, 22.56], [1.61, 21.53, 22.42], [6.02, 21.53, 22.42], [5.38, 2.71, 22.56], [1.94, 6.74, 24.09], [5.71, 6.74, 24.11], [1.81, 1.21, 23.94], [5.81, 1.21, 23.94], [3.82, 8.33, 24.06], [0.01, 5.53, 24.0], [-0.0, 2.14, 24.03], [3.81, 0.69, 24.24], [0.0, 8.56, 23.95], [3.82, 5.21, 24.03], [1.49, 21.55, 25.54], [6.16, 21.54, 25.53], [3.72, 9.7, 25.86], [7.61, 9.24, 25.81], [6.02, 8.04, 26.15], [1.72, 8.15, 26.12], [5.93, 18.92, 6.7], [1.7, 18.92, 6.69], [3.81, 20.41, 6.92], [7.62, 20.04, 7.02], [1.49, 10.79, 7.24], [6.13, 10.79, 7.24], [1.93, 17.53, 8.7], [5.7, 17.53, 8.69], [1.81, 11.99, 8.86], [5.82, 11.98, 8.86], [3.81, 19.12, 8.73], [0.0, 16.33, 8.84], [0.0, 12.92, 8.79], [3.81, 11.46, 8.56], [0.0, 19.35, 8.85], [3.81, 16.01, 8.77], [1.6, 10.75, 10.38], [2.25, 13.49, 10.24], [5.37, 13.5, 10.23], [6.03, 10.75, 10.38], [7.62, 14.84, 10.54], [3.81, 20.1, 10.77], [7.62, 20.14, 10.76], [3.81, 14.9, 10.54], [6.03, 18.89, 11.02], [5.38, 16.17, 11.05], [2.24, 16.17, 11.05], [1.6, 18.89, 11.02], [5.72, 12.13, 12.58], [1.91, 12.13, 12.58], [5.72, 17.52, 12.58], [1.91, 17.52, 12.58], [0.0, 13.48, 12.58], [3.81, 10.78, 12.58], [3.81, 18.41, 12.58], [0.0, 16.64, 12.58], [3.81, 13.94, 12.58], [0.0, 21.11, 12.58], [5.39, 16.18, 14.16], [6.05, 18.87, 14.16], [1.58, 18.87, 14.16], [2.23, 16.18, 14.16], [3.81, 20.22, 14.49], [0.0, 14.83, 14.49], [3.81, 14.83, 14.49], [0.0, 20.22, 14.49], [2.23, 13.48, 14.82], [1.58, 10.78, 14.82], [6.05, 10.78, 14.82], [5.39, 13.48, 14.82], [1.91, 17.52, 16.39], [5.72, 17.52, 16.39], [1.91, 12.13, 16.39], [5.72, 12.13, 16.39], [3.81, 18.87, 16.39], [0.0, 16.18, 16.39], [0.0, 13.02, 16.39], [3.81, 11.25, 16.39], [0.0, 19.33, 16.39], [3.81, 15.71, 16.39], [1.58, 10.78, 17.97], [2.23, 13.48, 17.97], [5.39, 13.48, 17.97], [6.05, 10.78, 17.97], [0.0, 14.83, 18.3], [3.81, 20.22, 18.3], [0.0, 20.22, 18.3], [3.81, 14.83, 18.3], [6.05, 18.87, 18.63], [5.39, 16.18, 18.63], [2.23, 16.18, 18.63], [1.58, 18.87, 18.63], [5.72, 12.13, 20.21], [1.91, 12.13, 20.21], [5.72, 17.52, 20.21], [1.91, 17.52, 20.21], [0.0, 13.48, 20.21], [3.81, 10.78, 20.21], [3.81, 18.41, 20.21], [0.0, 16.64, 20.21], [3.81, 13.94, 20.21], [0.0, 21.11, 20.21], [5.38, 16.18, 21.76], [6.04, 18.89, 21.76], [1.59, 18.89, 21.76], [2.25, 16.18, 21.76], [3.82, 20.1, 22.02], [7.62, 14.84, 22.23], [3.82, 14.88, 22.24], [7.63, 20.15, 22.04], [2.22, 13.5, 22.5], [1.62, 10.75, 22.43], [6.0, 10.74, 22.43], [5.4, 13.49, 22.51], [1.94, 17.48, 24.06], [5.7, 17.48, 24.08], [1.8, 12.04, 23.93], [5.81, 12.01, 23.95], [3.82, 19.02, 24.0], [7.63, 16.28, 23.99], [7.62, 12.95, 24.06], [3.8, 11.66, 24.33], [7.62, 19.32, 23.94], [3.81, 15.93, 24.03], [1.51, 10.78, 25.51], [6.11, 10.74, 25.51], [3.78, 20.35, 25.83], [7.61, 20.02, 25.78], [5.91, 18.88, 26.08], [1.75, 18.9, 26.05], [5.51, 10.59, 53.8], [4.23, 8.43, 52.15], [6.75, 8.43, 50.17], [5.45, 10.59, 48.31], [4.18, 8.43, 46.44], [6.71, 8.43, 44.48], [5.43, 10.58, 42.84], [4.2, 8.43, 39.78], [6.73, 8.43, 38.14], [5.46, 10.59, 36.17], [4.18, 8.43, 34.3], [6.67, 8.42, 32.45], [5.41, 10.57, 30.49], [0.29, 10.54, 28.84], [5.51, 14.9, 53.8], [4.23, 12.75, 52.15], [6.75, 12.74, 50.17], [5.45, 14.9, 48.31], [4.18, 12.74, 46.44], [6.71, 12.75, 44.48], [5.43, 14.9, 42.84], [4.2, 12.74, 39.78], [6.73, 12.74, 38.14], [5.46, 14.9, 36.17], [4.18, 12.74, 34.3], [6.7, 12.76, 32.41], [5.5, 14.93, 30.4], [0.38, 14.91, 28.74], [1.7, 12.74, 53.8], [0.42, 10.59, 52.15], [2.93, 10.59, 50.17], [1.64, 12.74, 48.31], [0.36, 10.59, 46.44], [2.89, 10.59, 44.48], [1.62, 12.74, 42.84], [0.39, 10.58, 39.78], [2.92, 10.58, 38.14], [1.64, 12.74, 36.17], [0.37, 10.59, 34.3], [2.86, 10.59, 32.43], [1.67, 12.77, 30.42], [4.14, 12.68, 28.75], [5.51, 19.21, 53.8], [4.23, 17.06, 52.15], [6.75, 17.06, 50.17], [5.45, 19.21, 48.31], [4.18, 17.06, 46.44], [6.71, 17.06, 44.48], [5.43, 19.21, 42.84], [4.2, 17.05, 39.78], [6.73, 17.05, 38.14], [5.46, 19.21, 36.17], [4.18, 17.06, 34.3], [6.7, 17.02, 32.4], [5.45, 19.2, 30.5], [0.29, 19.26, 28.89], [1.7, 17.06, 53.8], [0.42, 14.9, 52.15], [2.93, 14.9, 50.17], [1.64, 17.06, 48.31], [0.36, 14.9, 46.44], [2.89, 14.9, 44.48], [1.62, 17.05, 42.84], [0.39, 14.9, 39.78], [2.92, 14.9, 38.14], [1.64, 17.06, 36.17], [0.37, 14.9, 34.3], [2.9, 14.89, 32.35], [1.72, 17.01, 30.41], [4.18, 17.1, 28.74], [5.51, 1.96, 53.8], [4.23, 21.37, 52.15], [6.75, 21.37, 50.17], [5.45, 1.96, 48.31], [4.18, 21.37, 46.44], [6.71, 21.37, 44.48], [5.43, 1.96, 42.84], [4.2, 21.37, 39.78], [6.73, 21.37, 38.14], [5.46, 1.96, 36.17], [4.18, 21.37, 34.3], [6.67, 21.38, 32.45], [5.47, 2.06, 30.5], [0.32, 1.96, 28.78], [1.7, 21.37, 53.8], [0.42, 19.22, 52.15], [2.93, 19.21, 50.17], [1.64, 21.37, 48.31], [0.36, 19.21, 46.44], [2.89, 19.22, 44.48], [1.62, 21.37, 42.84], [0.39, 19.21, 39.78], [2.92, 19.21, 38.14], [1.64, 21.37, 36.17], [0.37, 19.21, 34.3], [2.85, 19.2, 32.45], [1.54, 21.41, 30.53], [4.12, 21.43, 29.01], [5.51, 6.27, 53.8], [4.23, 4.12, 52.15], [6.75, 4.12, 50.17], [5.45, 6.27, 48.31], [4.18, 4.12, 46.44], [6.71, 4.12, 44.48], [5.43, 6.27, 42.84], [4.2, 4.11, 39.78], [6.73, 4.11, 38.14], [5.46, 6.27, 36.17], [4.18, 4.12, 34.3], [6.73, 4.13, 32.43], [5.51, 6.21, 30.47], [0.33, 6.28, 28.73], [1.7, 4.12, 53.8], [0.42, 1.96, 52.15], [2.93, 1.96, 50.17], [1.64, 4.12, 48.31], [0.36, 1.96, 46.44], [2.89, 1.96, 44.48], [1.62, 4.11, 42.84], [0.39, 1.96, 39.78], [2.92, 1.96, 38.14], [1.64, 4.12, 36.17], [0.37, 1.96, 34.3], [2.9, 1.98, 32.46], [1.61, 4.15, 30.38], [4.17, 4.13, 28.78], [1.7, 8.43, 53.8], [0.42, 6.28, 52.15], [2.93, 6.27, 50.17], [1.64, 8.43, 48.31], [0.36, 6.27, 46.44], [2.89, 6.28, 44.48], [1.62, 8.43, 42.84], [0.39, 6.27, 39.78], [2.92, 6.27, 38.14], [1.64, 8.43, 36.17], [0.37, 6.27, 34.3], [2.89, 6.26, 32.45], [1.59, 8.4, 30.47], [4.12, 8.37, 28.94]], "largest_force_eV_per_A": 0.036}, "notes_on_the_results": {"warnings": ["La₂Zr₂O₇'s bare levels, and so the dipole, are those of its partly filled plane, and may be far from a real surface's. So may the line-up, where the crystals hardly bond."]}, "run_times": ["structure search with the learned potential PET-MAD and D3 (360 atoms): 1,353 s on 16 vCPUs (Intel Xeon).", "r²SCAN+rVV10 potentials and edges of a bulk crystal in our DFT code, 2 runs (7 to 22 atoms): 6 to 9 s each on 16 vCPUs (AMD EPYC).", "HSE06 band edges of a bulk crystal in our DFT code (22 atoms): 13 s on 60 vCPUs (AMD EPYC).", "HSE06 band edges of a bulk crystal in our DFT code (7 atoms): 11 s on 16 vCPUs (AMD EPYC).", "r²SCAN+rVV10 relaxation of a slab in our DFT code (360 atoms): 2,885 s on 60 vCPUs (Intel Xeon).", "r²SCAN+rVV10 single point of a slab in our DFT code (360 atoms): 2,698 s on 60 vCPUs (Intel Xeon).", "r²SCAN+rVV10 relaxation of a slab in our DFT code, 2 runs (140 to 220 atoms): 267 to 294 s each on 16 vCPUs (AMD EPYC).", "r²SCAN+rVV10 single point of a slab in our DFT code, 2 runs (140 to 220 atoms): 385 to 444 s each on 16 vCPUs (AMD EPYC, Intel Xeon)."]}